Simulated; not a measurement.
{"formula": "NaLa(NH2)4", "space_group": "Cc", "property": "band gap", "method": {"name": "HSE06, without phonons or spin–orbit coupling, but for the values that name the coupling", "program": "dft", "known_error": "In our tests on crystals other than halides to which it gave 4 to 6 eV, HSE06 missed 14 measured band gaps by 0.4 eV on average, nearly always too narrow, and 28 edges of absorption by as much, either way."}, "notes": ["HSE06's band edges were sought on its k-mesh, at points where the ground state's bands lie at or near their edges, and where its own levels pointed to a narrower gap. So a place that symmetry doesn't fix is usually taken from those bands, and is only rough.", "Coordinates of k are in the reciprocal axes of the conventional cell."], "values": {"band_gap_eV": 4.13, "gap_type": "indirect", "valence_top_at": "near k = (0.28, 0, 0.09)", "conduction_bottom_at": "Γ", "least_direct_gap_eV": 4.18, "least_direct_gap_at": "Γ", "band_gap_with_spin_orbit_eV": 4.12}, "structure": {"cell": {"a": 7.217, "b": 15.519, "c": 6.303, "beta": 123.68}, "sites": [["Na", "4a", 0, 0.0598, 0], ["La", "4a", 0.0027, 0.1744, 0.4949], ["N", "4a", 0.2343, 0.0584, 0.4951], ["N", "4a", 0.2684, 0.3046, 0.5151], ["N", "4a", 0.2541, 0.4303, 0.0162], ["N", "4a", 0.2615, 0.1928, -0.0238], ["H", "4a", 0.1426, 0.3428, 0.3803], ["H", "4a", 0.1722, 0.4668, 0.8538], ["H", "4a", 0.1286, 0.4139, 0.0379], ["H", "4a", 0.1872, 0.2181, 0.0606], ["H", "4a", 0.3225, 0.2721, 0.4185], ["H", "4a", 0.3001, 0.0173, 0.4273], ["H", "4a", 0.3657, 0.067, 0.6799], ["H", "4a", 0.3802, 0.152, 0.1103]], "relaxed_in": "r²SCAN", "starting_structure": "a guess, made by putting other elements into another crystal's structure, and relaxing or resizing it with learned potentials"}, "ground_state": {"method": "r²SCAN", "program": "dft", "energy_above_hull_meV_per_atom": 0, "band_gap_eV": 3.25, "magnetic_order": "none"}, "notes_on_the_results": {"notes": ["The gap with spin–orbit coupling is HSE06's, less the 0.01 eV that the coupling takes from the gap in r²SCAN on this structure."]}, "run_times": {"this_property": ["HSE06 single point with band energies (28 atoms, 20 k-points, bands at 4 k-points): 12 s on 16 vCPUs (AMD EPYC).", "r²SCAN+SOC single point with band energies (28 atoms, 40 k-points, with a search for the band edges over many further k-points): 35 s on 16 vCPUs (AMD EPYC).", "Together these used 13 vCPU-minutes.", "Of these, the runs added for a study of the band edges with spin–orbit coupling (methods run: r²SCAN+SOC) used 9.3 vCPU-minutes.", "A calculation may also rest on runs that weren't added for it."]}}